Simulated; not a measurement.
{"material": "Fm-3m Mg₂Sn(111) on I-4 InPS₄(100)", "family": "junctions of semiconductors and insulators", "design": {"substrate": "InPS4", "film": "Mg2Sn", "fit": 1}, "method": "One abrupt interface between two stoichiometric slabs in vacuum, at 0 K, with the film strained to the substrate. Indices are on the axes of each space group's standard setting. Each crystal was relaxed beforehand in r²SCAN+rVV10 in VASP. The learned potential PET-MAD ranked its faces and endings, and with D3 chose the arrangement, and but for magnetic metals and some other magnets set the film's thinning and inner displacements and each slab's far face, which DFT holds as they are. r²SCAN+rVV10 in our DFT code (PAW, 480 eV, dipole correction) relaxed up to 6 Å on each side of the interface, and the same atoms of each slab alone, for up to three pairs of endings. The values are those of the pair with the highest work of separation less the cost of its two cuts, which is the potential's less what the bare slabs gain in DFT. Band edges are those of the unstrained bulk crystals in HSE06, plus any spin–orbit shift from r²SCAN in VASP, lined up by the atoms' potentials in each slab's middle, and followed to the interface along any field there.", "check_against_measurements": {"summary": "The valence offsets were compared with published measurements on 103 pairs, whatever face was measured, and the conduction offsets on 40, many of them derived from measured gaps. They were 0.91 and 0.93 eV off (root mean square). Half of the valence offsets were within 0.38 eV, but 19 missed by over 1 eV, and the worst by 3.9 eV. Sorted afterwards, those with a face that is said to be made neutral by a partly filled plane, or with a warning of a field, did no better than predicting no change, and those with a gap of over 6 eV were about 1.2 eV off. The work and the dipole are unchecked. About a fifth of the library was added after this comparison: most of its magnets, ordered alloys and semimetals, every crystal of over 24 atoms, and those with Pr, Nd or a noble gas.", "properties": {"valence offset": {"bar": "missed, with a mean error in a change of 0.92 eV, against a bar of 0.35 and 1.76 for predicting no change", "least_change_taken_as_resolved": "0.95 eV"}, "conduction offset": {"bar": "missed, with a mean error in a change of 0.70 eV, against a bar of 0.35 and 1.42 for predicting no change", "least_change_taken_as_resolved": "0.95 eV"}}}, "known_limit": "Our DFT code often warns that a k-mesh, which is shifted off Γ, lacks the crystal's symmetry. For 107 bulk crystals with that warning, the HSE06 gaps were within 0.1 eV of VASP's. Its effect on the slabs is untested.", "warnings": ["Nothing tests how far the two crystals would react in time, or whether this interface could be grown. Other faces, endings or oxygen contents can give very different values."], "caution": "Some of these results are doubtful; see the notes after them.", "substrate": {"formula": "InPS4", "space_group": "I-4", "lattice_lengths_A": [5.637, 5.637, 9.058], "face": "(100)", "cells_in_the_ending": 1, "outer_planes_before_relaxing": "S₂, InP at 1.3 Å, S₂ at 2.6 Å, S₂ at 2.9 Å (the cut goes through a plane of S₃, and leaves it partly filled, with S₂)", "on_the_relaxed_bare_face": "each element's outermost atom lies at a depth of 0.0 Å for S, 1.2 Å for P and 2.0 Å for In", "hse06_gap_eV": 3.47, "r2scan_rvv10_gap_without_spin_orbit_coupling_eV": 2.81, "spin_orbit_coupling_included": true, "bare_ionisation_energy_eV": 7.36, "bare_electron_affinity_eV": 3.9}, "film": {"formula": "Mg2Sn", "space_group": "Fm-3m", "lattice_lengths_A": [6.737, 6.737, 6.737], "face": "(111)", "cells_in_the_ending": 1, "outer_planes_before_relaxing": "Mg, Sn at 1.0 Å, Mg at 1.9 Å", "on_the_relaxed_bare_face": "each element's outermost atom lies at a depth of 0.0 Å for Mg and 0.7 Å for Sn", "note": "The lattice lengths are the unstrained crystal's, and the bare levels the strained film's.", "hse06_gap_eV": 0.04, "r2scan_rvv10_gap_without_spin_orbit_coupling_eV": 0.2, "spin_orbit_coupling_included": true, "bare_ionisation_energy_eV": 3.07, "bare_electron_affinity_eV": 3.03}, "fit": "8 cells of Mg₂Sn(111) on 3 of InPS₄(100), with [10-1] along [001], in 153.2 Å² and 270 atoms; the film is strained by +2.5% and −4.9% in the plane and +0.9% along its normal", "values": {"valence_offset_eV": 1.48, "conduction_offset_eV": -1.94, "work_of_separation_J_per_m2": 0.7, "shortest_distance_across_A": 2.38, "interface_dipole_eV": -2.81, "alignment": "straddling (type I), with the lower conduction edge in Mg₂Sn and the higher valence edge in Mg₂Sn"}, "standard_errors": {}, "definitions": {"valence_offset_eV": "The film's valence edge less the substrate's.", "conduction_offset_eV": "The film's conduction edge less the substrate's.", "work_of_separation_J_per_m2": "The energy to part the interface into two relaxed slabs, with the film still strained.", "shortest_distance_across_A": "The shortest distance between an atom of the substrate and one of the film.", "interface_dipole_eV": "How far joining raises the film's levels against the substrate's, from where a common vacuum level puts them."}, "search": ["the learned potential PET-MAD, with D3's dispersion, relaxed 32 placings, and has a work of separation of 0.72 J/m² for this one", "InPS₄ ends, before relaxing and in one cell of its face, in S₂, InP at 1.3 Å, S₂ at 2.6 Å, S₂ at 2.9 Å (the cut goes through a plane of S₃, and leaves it partly filled, with S₂)", "Mg₂Sn ends, before relaxing and in one cell of its face, in Mg, Sn at 1.0 Å, Mg at 1.9 Å"], "other_endings": [], "bonding": "shortest distance across 2.38 Å (Mg–S, the film's atom first); contacts within 1.17 times their covalent radii and 0.7 Å of both atoms' shortest: Mg–S 5.9 per nm² at 2.38–2.62 Å, Sn–S 0.7 per nm² at 2.63 Å, Mg–In 2.0 per nm² at 2.96–2.99 Å", "structure": {"cell_A": [[0.0, 9.058, 0.0], [-16.912, 0.0, 0.0], [0.0, 0.0, 56.0]], "symbols": "S S In P S S S S In P S S S S In P S S S S In P S S S S In P S S S S In P S S S S In P S S S S In P S S S S In P S S S S In P S S S S In P S S S S In P S S S S In P S S S S In P S S S S In P S S S S In P S S S S In P S S S S In P S S S S In P S S S S In P S S S S In P S S Mg Sn Mg Mg Sn Mg Mg Sn Mg Mg Sn Mg Mg Sn Mg Mg Sn Mg Mg Sn Mg Mg Sn Mg Mg Sn Mg Mg Sn Mg Mg Sn Mg Mg Sn Mg Mg Sn Mg Mg Sn Mg Mg Sn Mg Mg Sn Mg Mg Sn Mg Mg Sn Mg Mg Sn Mg Mg Sn Mg Mg Sn Mg Mg Sn Mg Mg Sn Mg Mg Sn Mg Mg Sn Mg Mg Sn Mg Mg Sn Mg Mg Sn Mg Mg Sn Mg Mg Sn Mg Mg Sn Mg Mg Sn Mg Mg Sn Mg Mg Sn Mg Mg Sn Mg Mg Sn Mg Mg Sn Mg Mg Sn Mg Mg Sn Mg Mg Sn Mg Mg Sn Mg Mg Sn Mg Mg Sn Mg Mg Sn Mg Mg Sn Mg Mg Sn Mg Mg Sn Mg Mg Sn Mg", "substrate_atoms": 126, "positions_from_the_learned_potential_A": [[-7.48, 7.94, 6.62], [-9.93, 5.67, 6.77], [-11.73, 8.21, 8.62], [-8.69, 6.72, 7.78], [-7.2, 5.72, 8.93], [-9.46, 7.91, 9.33], [-10.21, 3.35, 9.43], [-7.04, 1.2, 9.69], [-8.46, 4.53, 10.78], [-11.29, 2.24, 10.77], [-9.94, 1.14, 11.85], [-6.73, 3.34, 12.13], [-7.37, 7.87, 12.25], [-9.8, 5.71, 12.51], [-11.27, 0.0, 13.6], [-8.46, 6.79, 13.6], [-7.11, 5.71, 14.69], [-9.55, 7.87, 14.95], [-10.18, 3.34, 15.07], [-6.99, 1.18, 15.33], [-8.46, 4.53, 16.42], [-11.27, 2.26, 16.42], [-9.93, 1.18, 17.51], [-6.73, 3.34, 17.77], [-7.37, 7.87, 17.89], [-9.8, 5.71, 18.15], [-11.27, 0.0, 19.24], [-8.46, 6.79, 19.24], [-7.11, 5.71, 20.33], [-9.54, 7.89, 20.58], [-10.14, 3.36, 20.71], [-6.97, 1.24, 20.93], [-8.41, 4.5, 22.07], [-11.23, 2.27, 22.04], [-10.03, 1.19, 23.25], [-6.68, 3.3, 23.45], [-6.99, 7.87, 23.92], [-9.75, 5.92, 23.57], [-11.89, 0.78, 25.05], [-8.43, 6.8, 24.85], [-7.53, 5.17, 25.86], [-9.73, 7.86, 26.01], [-1.84, 7.94, 6.62], [-4.3, 5.67, 6.77], [-6.09, 8.21, 8.62], [-3.05, 6.72, 7.78], [-1.56, 5.72, 8.93], [-3.82, 7.91, 9.33], [-4.57, 3.35, 9.43], [-1.4, 1.2, 9.69], [-2.82, 4.53, 10.78], [-5.65, 2.24, 10.77], [-4.31, 1.14, 11.85], [-1.09, 3.34, 12.13], [-1.73, 7.87, 12.25], [-4.17, 5.71, 12.51], [-5.64, 0.0, 13.6], [-2.82, 6.79, 13.6], [-1.47, 5.71, 14.69], [-3.91, 7.87, 14.95], [-4.55, 3.34, 15.07], [-1.35, 1.18, 15.33], [-2.82, 4.53, 16.42], [-5.64, 2.26, 16.42], [-4.29, 1.18, 17.51], [-1.09, 3.34, 17.77], [-1.73, 7.87, 17.89], [-4.17, 5.71, 18.15], [-5.64, 0.0, 19.24], [-2.82, 6.79, 19.24], [-1.47, 5.71, 20.33], [-3.92, 7.87, 20.59], [-4.54, 3.43, 20.77], [-1.33, 1.2, 20.97], [-2.78, 4.53, 22.12], [-5.59, 2.23, 22.06], [-4.34, 1.05, 23.12], [-1.04, 3.29, 23.44], [-2.02, 7.86, 23.52], [-3.81, 5.18, 24.4], [-5.85, 0.81, 25.24], [-2.62, 6.72, 25.03], [-1.0, 6.23, 26.2], [-4.01, 7.73, 26.37], [-13.12, 7.94, 6.62], [-15.57, 5.67, 6.77], [-0.46, 8.21, 8.62], [-14.33, 6.72, 7.78], [-12.84, 5.72, 8.93], [-15.1, 7.91, 9.33], [-15.84, 3.35, 9.43], [-12.68, 1.2, 9.69], [-14.09, 4.53, 10.78], [-0.01, 2.24, 10.77], [-15.58, 1.14, 11.85], [-12.37, 3.34, 12.13], [-13.0, 7.87, 12.25], [-15.44, 5.71, 12.51], [0.0, 0.0, 13.6], [-14.09, 6.79, 13.6], [-12.74, 5.71, 14.69], [-15.18, 7.87, 14.95], [-15.82, 3.34, 15.07], [-12.62, 1.18, 15.33], [-14.09, 4.53, 16.42], [0.0, 2.26, 16.42], [-15.56, 1.18, 17.51], [-12.37, 3.34, 17.77], [-13.0, 7.87, 17.89], [-15.44, 5.71, 18.15], [0.0, 0.0, 19.24], [-14.09, 6.79, 19.24], [-12.74, 5.71, 20.33], [-15.18, 7.89, 20.57], [-15.81, 3.37, 20.75], [-12.6, 1.25, 20.92], [-14.12, 4.62, 22.08], [-16.83, 2.21, 22.07], [-15.65, 1.05, 23.21], [-12.36, 3.39, 23.37], [-12.72, 7.93, 23.5], [-15.46, 6.0, 23.65], [-0.64, 0.7, 24.98], [-13.94, 6.89, 24.72], [-12.98, 5.45, 25.8], [-14.73, 8.27, 26.07], [-3.21, 4.16, 49.38], [-4.66, 6.43, 48.67], [-6.1, 4.16, 47.57], [-4.64, 6.43, 45.7], [-6.09, 4.16, 44.68], [-3.31, 4.16, 43.68], [-6.06, 4.17, 41.75], [-3.27, 4.16, 40.75], [-4.72, 6.43, 39.76], [-3.24, 4.17, 37.83], [-4.68, 6.43, 36.83], [-6.12, 4.16, 35.83], [-4.65, 6.43, 33.9], [-6.09, 4.16, 32.9], [-3.32, 4.14, 31.76], [-6.07, 4.19, 29.99], [-3.42, 4.25, 28.83], [-5.46, 5.87, 27.16], [-7.44, 1.9, 49.38], [-8.89, 4.16, 48.67], [-10.32, 1.9, 47.57], [-8.87, 4.16, 45.7], [-10.32, 1.9, 44.68], [-7.53, 1.9, 43.68], [-10.29, 1.9, 41.75], [-7.5, 1.9, 40.75], [-8.94, 4.16, 39.76], [-7.47, 1.9, 37.83], [-8.91, 4.16, 36.83], [-10.35, 1.9, 35.83], [-8.88, 4.17, 33.9], [-10.32, 1.9, 32.9], [-7.56, 1.91, 31.83], [-10.31, 1.96, 29.92], [-7.6, 1.99, 28.94], [-8.92, 4.37, 27.82], [-3.21, 8.69, 49.38], [-4.66, 1.9, 48.67], [-6.1, 8.69, 47.57], [-4.64, 1.9, 45.7], [-6.09, 8.69, 44.68], [-3.31, 8.69, 43.68], [-6.06, 8.69, 41.75], [-3.27, 8.69, 40.75], [-4.72, 1.9, 39.76], [-3.24, 8.69, 37.83], [-4.68, 1.9, 36.83], [-6.12, 8.69, 35.83], [-4.65, 1.9, 33.9], [-6.09, 8.69, 32.9], [-3.32, 8.69, 31.88], [-6.04, 8.74, 29.89], [-3.3, 8.69, 28.78], [-4.92, 1.95, 27.85], [-7.44, 6.43, 49.38], [-8.89, 8.69, 48.67], [-10.32, 6.43, 47.57], [-8.87, 8.69, 45.7], [-10.32, 6.43, 44.68], [-7.53, 6.43, 43.68], [-10.29, 6.43, 41.75], [-7.5, 6.43, 40.75], [-8.94, 8.69, 39.76], [-7.47, 6.43, 37.83], [-8.91, 8.69, 36.83], [-10.35, 6.43, 35.83], [-8.88, 8.69, 33.9], [-10.32, 6.43, 32.9], [-7.55, 6.44, 31.98], [-10.33, 6.42, 29.92], [-7.52, 6.48, 29.21], [-8.91, 8.69, 28.11], [-11.66, 4.16, 49.38], [-13.12, 6.43, 48.67], [-14.55, 4.16, 47.57], [-13.1, 6.43, 45.7], [-14.55, 4.16, 44.68], [-11.76, 4.16, 43.68], [-14.52, 4.17, 41.75], [-11.73, 4.16, 40.75], [-13.17, 6.43, 39.76], [-11.7, 4.17, 37.83], [-13.14, 6.43, 36.83], [-14.58, 4.16, 35.83], [-13.11, 6.43, 33.9], [-14.55, 4.16, 32.9], [-11.76, 4.16, 31.78], [-14.44, 4.08, 29.81], [-11.72, 4.18, 28.84], [-13.43, 6.72, 27.76], [-15.89, 1.9, 49.38], [-0.43, 4.16, 48.67], [-1.87, 1.9, 47.57], [-0.41, 4.16, 45.7], [-1.87, 1.9, 44.68], [-15.99, 1.9, 43.68], [-1.83, 1.9, 41.75], [-15.96, 1.9, 40.75], [-0.49, 4.16, 39.76], [-15.93, 1.9, 37.83], [-0.46, 4.16, 36.83], [-1.9, 1.9, 35.83], [-0.42, 4.17, 33.9], [-1.87, 1.9, 32.9], [-16.01, 1.93, 31.72], [-1.79, 1.94, 29.59], [-15.97, 1.91, 28.69], [-0.58, 4.35, 27.84], [-11.66, 8.69, 49.38], [-13.12, 1.9, 48.67], [-14.55, 8.69, 47.57], [-13.1, 1.9, 45.7], [-14.55, 8.69, 44.68], [-11.76, 8.69, 43.68], [-14.52, 8.69, 41.75], [-11.73, 8.69, 40.75], [-13.17, 1.9, 39.76], [-11.7, 8.69, 37.83], [-13.14, 1.9, 36.83], [-14.58, 8.69, 35.83], [-13.11, 1.9, 33.9], [-14.55, 8.69, 32.9], [-11.78, 8.7, 31.88], [-14.55, 8.76, 29.95], [-11.78, 8.72, 29.06], [-13.01, 1.83, 27.59], [-15.89, 6.43, 49.38], [-0.43, 8.69, 48.67], [-1.87, 6.43, 47.57], [-0.41, 8.69, 45.7], [-1.87, 6.43, 44.68], [-15.99, 6.43, 43.68], [-1.83, 6.43, 41.75], [-15.96, 6.43, 40.75], [-0.49, 8.69, 39.76], [-15.93, 6.43, 37.83], [-0.46, 8.69, 36.83], [-1.9, 6.43, 35.83], [-0.42, 8.69, 33.9], [-1.87, 6.43, 32.9], [-15.99, 6.42, 31.98], [-1.85, 6.47, 29.91], [-15.97, 6.36, 29.25], [-0.03, 8.31, 27.43]], "relaxed_positions_A": [[-7.48, 7.94, 6.62], [-9.93, 5.67, 6.77], [-11.73, 8.21, 8.62], [-8.69, 6.72, 7.78], [-7.2, 5.72, 8.93], [-9.46, 7.91, 9.33], [-10.21, 3.35, 9.43], [-7.04, 1.2, 9.69], [-8.46, 4.53, 10.78], [-11.29, 2.24, 10.77], [-9.94, 1.14, 11.85], [-6.73, 3.34, 12.13], [-7.37, 7.87, 12.25], [-9.8, 5.71, 12.51], [-11.27, 0.0, 13.6], [-8.46, 6.79, 13.6], [-7.11, 5.71, 14.69], [-9.55, 7.87, 14.95], [-10.18, 3.34, 15.07], [-6.99, 1.18, 15.33], [-8.46, 4.53, 16.42], [-11.27, 2.26, 16.42], [-9.93, 1.18, 17.51], [-6.73, 3.34, 17.77], [-7.37, 7.87, 17.89], [-9.8, 5.71, 18.15], [-11.27, 0.0, 19.24], [-8.46, 6.79, 19.24], [-7.11, 5.71, 20.33], [-9.54, 7.89, 20.59], [-10.14, 3.36, 20.68], [-6.98, 1.25, 20.92], [-8.42, 4.49, 22.06], [-11.24, 2.28, 22.03], [-10.02, 1.19, 23.23], [-6.68, 3.31, 23.44], [-6.98, 7.85, 23.9], [-9.77, 5.9, 23.58], [-11.85, 0.74, 25.05], [-8.43, 6.79, 24.83], [-7.53, 5.16, 25.85], [-9.74, 7.86, 26.01], [-1.84, 7.94, 6.62], [-4.3, 5.67, 6.77], [-6.09, 8.21, 8.62], [-3.05, 6.72, 7.78], [-1.56, 5.72, 8.93], [-3.82, 7.91, 9.33], [-4.57, 3.35, 9.43], [-1.4, 1.2, 9.69], [-2.82, 4.53, 10.78], [-5.65, 2.24, 10.77], [-4.31, 1.14, 11.85], [-1.09, 3.34, 12.13], [-1.73, 7.87, 12.25], [-4.17, 5.71, 12.51], [-5.64, 0.0, 13.6], [-2.82, 6.79, 13.6], [-1.47, 5.71, 14.69], [-3.91, 7.87, 14.95], [-4.55, 3.34, 15.07], [-1.35, 1.18, 15.33], [-2.82, 4.53, 16.42], [-5.64, 2.26, 16.42], [-4.29, 1.18, 17.51], [-1.09, 3.34, 17.77], [-1.73, 7.87, 17.89], [-4.17, 5.71, 18.15], [-5.64, 0.0, 19.24], [-2.82, 6.79, 19.24], [-1.47, 5.71, 20.33], [-3.92, 7.86, 20.6], [-4.54, 3.44, 20.75], [-1.34, 1.21, 20.96], [-2.81, 4.55, 22.12], [-5.59, 2.24, 22.05], [-4.33, 1.07, 23.11], [-1.05, 3.3, 23.43], [-2.04, 7.86, 23.53], [-3.82, 5.19, 24.44], [-5.86, 0.81, 25.23], [-2.6, 6.72, 25.05], [-0.97, 6.24, 26.21], [-4.01, 7.75, 26.42], [-13.12, 7.94, 6.62], [-15.57, 5.67, 6.77], [-0.46, 8.21, 8.62], [-14.33, 6.72, 7.78], [-12.84, 5.72, 8.93], [-15.1, 7.91, 9.33], [-15.84, 3.35, 9.43], [-12.68, 1.2, 9.69], [-14.09, 4.53, 10.78], [-0.01, 2.24, 10.77], [-15.58, 1.14, 11.85], [-12.37, 3.34, 12.13], [-13.0, 7.87, 12.25], [-15.44, 5.71, 12.51], [0.0, 0.0, 13.6], [-14.09, 6.79, 13.6], [-12.74, 5.71, 14.69], [-15.18, 7.87, 14.95], [-15.82, 3.34, 15.07], [-12.62, 1.18, 15.33], [-14.09, 4.53, 16.42], [0.0, 2.26, 16.42], [-15.56, 1.18, 17.51], [-12.37, 3.34, 17.77], [-13.0, 7.87, 17.89], [-15.44, 5.71, 18.15], [0.0, 0.0, 19.24], [-14.09, 6.79, 19.24], [-12.74, 5.71, 20.33], [-15.18, 7.89, 20.58], [-15.81, 3.38, 20.73], [-12.62, 1.25, 20.91], [-14.12, 4.61, 22.09], [-16.83, 2.21, 22.05], [-15.65, 1.07, 23.22], [-12.35, 3.4, 23.37], [-12.73, 7.92, 23.48], [-15.47, 6.0, 23.64], [-0.7, 0.77, 24.95], [-13.95, 6.89, 24.71], [-13.0, 5.45, 25.82], [-14.74, 8.29, 26.07], [-3.22, 4.14, 49.37], [-4.67, 6.41, 48.66], [-6.11, 4.14, 47.56], [-4.65, 6.41, 45.69], [-6.1, 4.15, 44.67], [-3.32, 4.14, 43.67], [-6.07, 4.15, 41.74], [-3.29, 4.15, 40.74], [-4.73, 6.41, 39.74], [-3.25, 4.15, 37.82], [-4.7, 6.41, 36.82], [-6.14, 4.14, 35.82], [-4.66, 6.41, 33.89], [-6.1, 4.15, 32.89], [-3.34, 4.12, 31.75], [-6.08, 4.18, 29.99], [-3.42, 4.26, 28.8], [-5.45, 5.83, 27.14], [-7.45, 1.88, 49.37], [-8.9, 4.14, 48.66], [-10.34, 1.88, 47.56], [-8.88, 4.14, 45.69], [-10.33, 1.88, 44.67], [-7.55, 1.88, 43.67], [-10.3, 1.88, 41.74], [-7.51, 1.88, 40.74], [-8.96, 4.14, 39.74], [-7.48, 1.88, 37.82], [-8.92, 4.15, 36.82], [-10.36, 1.88, 35.82], [-8.89, 4.15, 33.89], [-10.33, 1.88, 32.89], [-7.58, 1.9, 31.83], [-10.31, 1.93, 29.95], [-7.61, 2.01, 28.94], [-8.95, 4.38, 27.79], [-3.22, 8.67, 49.37], [-4.67, 1.88, 48.66], [-6.11, 8.67, 47.56], [-4.65, 1.88, 45.69], [-6.1, 8.67, 44.67], [-3.32, 8.67, 43.67], [-6.07, 8.67, 41.74], [-3.29, 8.67, 40.74], [-4.73, 1.88, 39.74], [-3.25, 8.67, 37.82], [-4.7, 1.88, 36.82], [-6.14, 8.67, 35.82], [-4.66, 1.88, 33.89], [-6.1, 8.67, 32.89], [-3.34, 8.64, 31.92], [-6.06, 8.75, 29.89], [-3.29, 8.68, 28.77], [-4.92, 1.95, 27.82], [-7.45, 6.41, 49.37], [-8.9, 8.67, 48.66], [-10.34, 6.41, 47.56], [-8.88, 8.67, 45.69], [-10.33, 6.41, 44.67], [-7.55, 6.41, 43.67], [-10.3, 6.41, 41.74], [-7.51, 6.41, 40.74], [-8.96, 8.67, 39.74], [-7.48, 6.41, 37.82], [-8.92, 8.67, 36.82], [-10.36, 6.41, 35.82], [-8.89, 8.67, 33.89], [-10.33, 6.41, 32.89], [-7.55, 6.42, 31.98], [-10.31, 6.4, 29.93], [-7.51, 6.47, 29.2], [-8.89, 8.69, 28.1], [-11.68, 4.14, 49.37], [-13.13, 6.41, 48.66], [-14.56, 4.14, 47.56], [-13.11, 6.41, 45.69], [-14.56, 4.15, 44.67], [-11.77, 4.14, 43.67], [-14.53, 4.15, 41.74], [-11.74, 4.15, 40.74], [-13.18, 6.41, 39.74], [-11.71, 4.15, 37.82], [-13.15, 6.41, 36.82], [-14.59, 4.14, 35.82], [-13.12, 6.41, 33.89], [-14.56, 4.15, 32.89], [-11.78, 4.15, 31.79], [-14.42, 4.08, 29.86], [-11.73, 4.16, 28.83], [-13.47, 6.74, 27.76], [-15.9, 1.88, 49.37], [-0.44, 4.14, 48.66], [-1.88, 1.88, 47.56], [-0.42, 4.14, 45.69], [-1.88, 1.88, 44.67], [-16.0, 1.88, 43.67], [-1.84, 1.88, 41.74], [-15.97, 1.88, 40.74], [-0.5, 4.14, 39.74], [-15.94, 1.88, 37.82], [-0.47, 4.15, 36.82], [-1.91, 1.88, 35.82], [-0.43, 4.15, 33.89], [-1.88, 1.88, 32.89], [-16.02, 1.91, 31.71], [-1.78, 1.98, 29.57], [-15.94, 1.91, 28.68], [-0.58, 4.35, 27.82], [-11.68, 8.67, 49.37], [-13.13, 1.88, 48.66], [-14.56, 8.67, 47.56], [-13.11, 1.88, 45.69], [-14.56, 8.67, 44.67], [-11.77, 8.67, 43.67], [-14.53, 8.67, 41.74], [-11.74, 8.67, 40.74], [-13.18, 1.88, 39.74], [-11.71, 8.67, 37.82], [-13.15, 1.88, 36.82], [-14.59, 8.67, 35.82], [-13.12, 1.88, 33.89], [-14.56, 8.67, 32.89], [-11.79, 8.69, 31.9], [-14.54, 8.76, 29.96], [-11.78, 8.71, 29.06], [-13.06, 1.81, 27.53], [-15.9, 6.41, 49.37], [-0.44, 8.67, 48.66], [-1.88, 6.41, 47.56], [-0.42, 8.67, 45.69], [-1.88, 6.41, 44.67], [-16.0, 6.41, 43.67], [-1.84, 6.41, 41.74], [-15.97, 6.41, 40.74], [-0.5, 8.67, 39.74], [-15.94, 6.41, 37.82], [-0.47, 8.67, 36.82], [-1.91, 6.41, 35.82], [-0.43, 8.67, 33.89], [-1.88, 6.41, 32.89], [-15.99, 6.4, 32.0], [-1.84, 6.44, 29.94], [-15.96, 6.35, 29.25], [-0.03, 8.33, 27.42]], "largest_force_eV_per_A": 0.056}, "notes_on_the_results": {"warnings": ["InPS₄'s bare levels, and so the dipole, are those of its partly filled plane, and may be far from a real surface's. So may the line-up, where the crystals hardly bond.", "r²SCAN all but closes Mg₂Sn's gap, so its edges are less sure.", "The joined cell has next to no gap in r²SCAN, so the offsets depend on how the states there are filled.", "The joined cell has rearranged, moving an atom of Mg in Mg₂Sn by 1.2 Å, and another search could end elsewhere."]}, "run_times": ["structure search with the learned potential PET-MAD and D3 (270 atoms): 423 s on 16 vCPUs (AMD EPYC).", "r²SCAN+rVV10 potentials and edges of a bulk crystal in our DFT code, 2 runs (3 to 6 atoms): 4 to 9 s each on 16 vCPUs (AMD EPYC).", "HSE06 band edges of a bulk crystal in our DFT code, 2 runs (3 to 6 atoms): 6 to 31 s each on 16 vCPUs (AMD EPYC, Intel Xeon).", "r²SCAN+rVV10 relaxation of a slab in our DFT code, 3 runs (126 to 270 atoms): 148 to 919 s each on 16 vCPUs (Intel Xeon).", "r²SCAN+rVV10 single point of a slab in our DFT code (270 atoms): 339 s on 60 vCPUs (Intel Xeon).", "r²SCAN+rVV10 single point of a slab in our DFT code, 2 runs (126 to 144 atoms): 190 to 220 s each on 16 vCPUs (Intel Xeon)."]}